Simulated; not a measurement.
{"formula": "CsPd2F6", "space_group": "Fd-3m", "property": "a calculation that gave no result", "of": {"calculation": "magnetocrystalline anisotropy", "settings": {"functional": "r2SCAN", "self-consistent": false}}, "method": {"name": "magnetocrystalline anisotropy, for the crystal as relaxed in r²SCAN", "program": "dft"}, "notes": ["The remaining notes are on the crystal's structure and ground state.", "Without a U, r²SCAN can turn an insulating oxide or halide with moments into a metal.", "r²SCAN can give a metal moments that are too large, or that the real one lacks, and can choose the wrong order."], "structure": {"origin_choice": 2, "cell": {"a": 10.783}, "sites": [["Cs", "8a", 0.125, 0.125, 0.125], ["Pd", "16d", 0.5, 0.5, 0.5], ["F", "48f", 0.4234, 0.125, 0.125]], "relaxed_in": "r²SCAN", "starting_structure": "a guess, made by putting other elements into another crystal's structure, and relaxing or resizing it with learned potentials"}, "ground_state": {"method": "r²SCAN", "program": "dft", "energy_above_hull_meV_per_atom": 30, "magnetic_order": "ferromagnetic"}, "notes_on_the_results": {"notes": ["No orbital moments are given, since the spins' response to spin–orbit coupling could not be solved. By its cubic symmetry the crystal has no anisotropy of second order.", "The remaining notes are on the crystal's structure and ground state.", "The crystal's relaxation began in space group Imma with 18 atoms in the primitive cell, and ended within 0.03 Å of the higher symmetry of space group Fd-3m."]}, "run_times": {"this_calculation": ["r²SCAN single point with force-theorem magnetic anisotropy, stopped by an error (18 atoms, 5×5×5 k-mesh, spin-polarised): 48 s on 16 vCPUs (Intel Xeon)."]}}